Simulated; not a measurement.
{"formula": "Ag2SiAs2", "space_group": "I-42d", "property": "effective masses", "method": {"name": "r²SCAN without spin–orbit coupling or phonons, as the bare bands' conductivity masses, averaged over each edge's carriers at 300 K", "program": "The DFT code and BoltzTraP2 26.3.1", "known_error": "In our tests against HSE06 with spin–orbit coupling, r²SCAN's mean masses were 8% off for the electrons of 12 semiconductors and 13% off for the holes of nine, which were mostly too light."}, "notes": ["A carrier's mass is the harmonic mean over directions.", "The distance to the next band is the least at one k-point, among the states within 0.1 eV of the edge.", "Coordinates of k are in the reciprocal axes of the conventional cell."], "caution": "The crystal's structure or ground state is in some doubt; see the notes after the results.", "structure": {"cell": {"a": 6.812, "c": 8.878}, "sites": [["Ag", "8d", 0.4434, 0.25, 0.125], ["Si", "4a", 0, 0, 0], ["As", "8d", 0.8255, 0.25, 0.125]], "relaxed_in": "r²SCAN", "starting_structure": "a guess, made by putting other elements into another crystal's structure, and relaxing or resizing it with learned potentials"}, "values": {"electron_mass_mₑ": 0.23, "electron_masses_by_direction_mₑ": {"in the ab plane": 0.18, "along c": 0.61}, "electron_density_of_states_mass_mₑ": 0.39, "effective_density_of_conduction_states_at_300_K_per_cm3": 6.1e+18, "conduction_bottom_at": "near k = (0, 0, 0.13)", "distance_to_the_next_conduction_band_eV": 0.05, "hole_mass_mₑ": 0.14, "hole_masses_by_direction_mₑ": {"in the ab plane": 0.36, "along c": 0.063}, "hole_density_of_states_mass_mₑ": 0.18, "effective_density_of_valence_states_at_300_K_per_cm3": 2e+18, "valence_top_at": "Γ", "distance_to_the_next_valence_band_eV": 0.94}, "ground_state": {"method": "r²SCAN", "program": "dft", "energy_above_hull_meV_per_atom": 56, "magnetic_order": "none"}, "notes_on_the_results": {"notes": ["The remaining notes are on the crystal's structure and ground state.", "In r²SCAN, a gap as narrow as this crystal's is often half the real one, or less."]}, "run_times": {"this_property": ["r²SCAN single point with band energies, 4 runs (10 atoms, 5×5×5 k-mesh): from 13 s (bands at 1 k-point) to 30 s (bands at 67 k-points) on 4 vCPUs (AMD EPYC), summing to 97 s.", "r²SCAN single point with band energies, 3 runs (10 atoms, 5×5×5 k-mesh): from 17 s (bands at 143 k-points) to 20 s (bands at 320 k-points) on 16 vCPUs (AMD EPYC), summing to 54 s.", "BoltzTraP2, band interpolation and Boltzmann transport (10 atoms, 3 bands, 285 irreducible k-points): 13 s on 4 vCPUs (AMD EPYC).", "Together these used 22 vCPU-minutes."]}}